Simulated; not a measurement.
{"reaction": "Ti(N(CH3)2)2Cl2 + CH3OH → Ti(N(CH3)2)2(CH3O)Cl + HCl", "what": "Protolysis in the gas: the CH3O of CH3OH takes the place of Cl on Ti, and that leaves with its H.", "about": "One reaction of two uncharged molecules in the gas. The first is a precursor for atomic layer or chemical vapour deposition, a fragment of one or the product of its earlier exchanges, and the other a co-reactant, etchant, by-product or radical that it may meet. Such reactions run where doses overlap, and are only analogues of those on a surface. The reaction was listed by rule, so the same pair may react faster in another way, and its molecules may never have been made. Each is taken as a monomer, though some, such as BH3 and many of Al's, dimerise. Formulas show which atoms are joined, and no multiple bonds.", "method": {"program": "PySCF 2.15.1, in Gaussian basis sets with density fitting. Elements beyond Kr have scalar-relativistic core potentials, and lighter ones no relativity.", "search": "The learned potential OrbMol-v2 searched each molecule's shapes, conformers and spins. It sought the path from random guesses with the bonds half made, and by drawing the free molecules together, and followed each saddle down on both sides. Isomers of one complex are taken to interconvert freely.", "structures": "The lowest few forms of each molecule and the lowest path's saddles were relaxed in ωB97X-D3(BJ), in def2-TZVP with def2-SVP on C and H. So were that path's intermediates, and the reactants' complex and the deepest one where the potential binds them by over 34 kJ/mol, in one whole spin. That functional also gave the harmonic vibrations (by finite differences), the dipoles, the Mayer bond orders and the Hirshfeld charges, whose free atoms are spherical, spin-restricted Hartree–Fock ones.", "energies": "Single points on those structures in def2-TZVPD, with no counterpoise correction. ωB97M-V is the main method, and each molecule has the spin that is lowest in it. Open shells are unrestricted, and so is a singlet saddle, pair's complex or molecule with a partly filled d shell, where ωB97X-D3(BJ) finds that lower. Those states were tested for stability only in that functional, from which the others start. The d⁰ molecules of Cr, Ru and Os were tested too, unless a doubt says otherwise, but are taken as open shells only where all four functionals prefer that by 8 kJ/mol or more, since exact exchange favours it. Other singlet molecules are restricted and untested. r²SCAN has no exact exchange, and usually puts barriers too low. Spin–orbit coupling is left out, but for the levels of free O, OH and halogen atoms, which are from separate first-order PBE0 runs in our DFT code.", "thermal_terms": "Ideal gases at 1 bar, of rigid rotors with unscaled harmonic vibrations, each in one conformer. The entropy of modes under about 100 cm⁻¹ is damped by Grimme's formula. All the methods share these terms.", "rates": "Transition-state theory from the free reactants over each saddle, with Eckart's tunnelling. That is in series with their meeting, as hard spheres 5 Å across, and with the products' parting, by detailed balance with such a meeting (or for a single product, with its falling apart at kT/h). They're forward rates, in the limit of high pressure, with any complex in a steady state. An error of 10 kJ/mol changes one eightfold at 300 °C. The shared entropies' error can be tenfold too, and isn't in the spread."}, "known_errors": ["Against measurements on small molecules, ωB97M-V missed three of our five marks. Its reaction enthalpies are off by 7 kJ/mol on average (8%) in 27 cases with no transition metal, which passed, and by 20 (24%) in 14 with one, which missed. Its 16 rates of abstraction are off threefold on average, which passed. Its 12 other rates are off twentyfold, and their changes between like cases by 106%, which missed. The worst are its only two of transition metals: Ti(NMe2)4 with NH3 is ten million times too slow, for no known reason, and Fe(CO)4 with H2, which changes spin, 20,000 times too fast. Its 20 activation energies are off by 7 kJ/mol (42%), which missed. In that order CCSD(T), which lacks that Ti case, is off by 6%, 16%, elevenfold, eightfold and 21%. Four more cases have no calculated rate. Nearly all the rates are of silanes and germanes, and none is of Mo, W, Ru, Rh or Ir, nor of an exchange between centres, a silylation, an addition to an oxo or a transfer of O.", "In 47 random cases with a rate, most of them small, a separate search from other random starts gave one over ten times higher in 1 (2%), by 300,000 times, and over ten times lower in 2.", "DFT refines only the potential's lowest saddle for a stage, unless that fails. "], "molecules": {"Ti(N(CH3)2)2Cl2": {"spin": "singlet", "reacting_bonds": ["Ti–Cl 2.23 Å, order 1.03"], "dipole_D": 4.69, "symmetry_number": 1}, "CH3OH": {"spin": "singlet", "reacting_bonds": ["H–O 0.96 Å, order 0.98"], "dipole_D": 1.78, "symmetry_number": 1}, "Ti(N(CH3)2)2(CH3O)Cl": {"spin": "singlet", "reacting_bonds": ["Ti–O 1.78 Å, order 1.00"], "dipole_D": 4.08, "symmetry_number": 1}, "HCl": {"spin": "singlet", "reacting_bonds": ["H–Cl 1.28 Å, order 0.99"], "dipole_D": 1.26, "symmetry_number": 1}}, "reaction_enthalpy_at_298_K_kJ_mol": {"ωB97M-V": 16.0, "PW6B95-D3(BJ)": 19.4, "PBE0-D3(BJ)": 20.6, "r²SCAN-D4": 16.7, "range": "4.6 kJ/mol, 25% of their mean size", "signs": "agree"}, "of_which_zero_point_kJ_mol": -11.4, "reaction_entropy_at_298_K_J_mol_K": -17.0, "ωB97M-V_reaction_free_energy_at_1_bar_kJ_mol": {"100 °C": 23.0, "200 °C": 25.4, "300 °C": 27.8, "400 °C": 30.2}, "paths": [{"whole_spin": "singlet", "tries": 184, "path": "The lowest found. A lower one may exist.", "stages": [{"imaginary_mode_cm-1": "554i", "enthalpy_over_the_free_reactants_at_298_K_kJ_mol": {"ωB97M-V": 14.1, "PW6B95-D3(BJ)": 16.6, "PBE0-D3(BJ)": 8.7, "r²SCAN-D4": 1.9, "range": "14.7 kJ/mol, 142% of their mean size", "signs": "too near zero to tell"}, "of_which_zero_point_kJ_mol": -9.8, "entropy_at_298_K_J_mol_K": -167.8, "parting": ["Ti–Cl 3.10 Å, order 0.29", "H–O 1.24 Å, order 0.36"], "forming": ["Ti–O 1.92 Å, order 0.64", "H–Cl 1.51 Å, order 0.58"], "charge_on_the_first_reactants_atoms_e": -0.05, "structure_Å": "Ti 0.00 0.00 0.00; C 0.79 1.34 -2.29; H 1.72 1.10 -1.74; H 0.73 2.44 -2.36; H 0.89 0.93 -3.31; N -0.37 0.80 -1.61; C -1.64 1.04 -2.26; H -1.66 0.58 -3.26; H -2.46 0.59 -1.67; H -1.83 2.13 -2.36; C 1.51 -2.10 -1.50; H 1.26 -1.47 -2.37; H 2.60 -2.30 -1.51; H 0.97 -3.06 -1.61; N 1.11 -1.43 -0.28; C 1.41 -2.18 0.94; H 1.07 -1.62 1.83; H 0.92 -3.16 0.93; H 2.50 -2.32 1.05; Cl -2.15 -2.12 -0.71; Cl 1.15 1.46 1.27; C -1.64 -0.37 2.60; H -1.36 -1.36 3.00; H -2.70 -0.17 2.85; H -1.01 0.41 3.06; O -1.47 -0.34 1.19; H -1.97 -1.22 0.49"}], "lowest_complexes_found": [{"what": "the reactants' complex", "enthalpy_over_the_free_reactants_at_298_K_kJ_mol": {"ωB97M-V": -41.1, "PW6B95-D3(BJ)": -38.4, "PBE0-D3(BJ)": -35.5, "r²SCAN-D4": -38.8, "range": "5.6 kJ/mol, 15% of their mean size", "signs": "agree"}, "entropy_at_298_K_J_mol_K": -167.9, "parting": ["Ti–Cl 2.30 Å, order 0.94", "H–O 0.97 Å, order 0.93"], "forming": ["Ti–O 2.33 Å, order 0.26", "H–Cl 2.57 Å, order 0.03"], "charge_on_the_first_reactants_atoms_e": -0.17}]}], "rates": {"°C": [100, 200, 300, 400], "log10_rate_constant_cm3_per_molecule_and_s": {"ωB97M-V": [-17.2, -16.7, -16.4, -16.1], "PW6B95-D3(BJ)": [-17.6, -17.0, -16.6, -16.3], "PBE0-D3(BJ)": [-16.5, -16.2, -15.9, -15.7], "r²SCAN-D4": [-15.5, -15.4, -15.3, -15.2], "range": [2.1, 1.6, 1.3, 1.1]}, "ωB97M-V_log10_chance_per_collision": [-7.8, -7.4, -7.1, -6.8], "ωB97M-V_limited_at_300_°C_by": "a saddle", "ωB97M-V_tunnelling_factor_at_the_highest_saddle": [1.2, 1.1, 1.1, 1.1]}, "run_times": ["search over shapes, conformers and spins, with the learned potential OrbMol-v2, 3 runs (2 to 21 atoms): 10 to 84 s each on 4 vCPUs (AMD EPYC).", "ωB97X-D3(BJ) relaxations and vibrations, and single points in four functionals, in PySCF (21 atoms): 2,539 s on 8 vCPUs (AMD EPYC).", "ωB97X-D3(BJ) relaxations and vibrations, and single points in four functionals, in PySCF, 2 runs (2 to 6 atoms): 8 to 31 s each on 4 vCPUs (AMD EPYC).", "search over shapes, conformers and spins, with the learned potential OrbMol-v2 (25 atoms): 82 s on 16 vCPUs (AMD EPYC).", "ωB97X-D3(BJ) relaxations and vibrations, and single points in four functionals, in PySCF (25 atoms): 1,922 s on 16 vCPUs (AMD EPYC).", "search for a reaction's path, with the learned potential OrbMol-v2, 2 runs (27 atoms): 1,159 to 1,695 s each on 16 vCPUs (AMD EPYC).", "ωB97X-D3(BJ) saddle search and vibrations, and single points in four functionals, in PySCF (27 atoms): 3,183 s on 16 vCPUs (AMD EPYC).", "ωB97X-D3(BJ) relaxation of a complex, its vibrations, and single points in four functionals, in PySCF (27 atoms): 3,525 s on 16 vCPUs (AMD EPYC)."]}